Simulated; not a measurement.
{"material": "Pm-3m CsPbCl₃(110) on Fd-3m La₂Hf₂O₇(110)", "family": "junctions of semiconductors and insulators", "design": {"substrate": "La2Hf2O7", "film": "CsPbCl3", "fit": 1}, "method": "One abrupt interface between two stoichiometric slabs in vacuum, at 0 K, with the film strained to the substrate. Indices are on the axes of each space group's standard setting. Each crystal was relaxed beforehand in r²SCAN+rVV10 in VASP. The learned potential PET-MAD ranked its faces and endings, and with D3 chose the arrangement, and but for magnetic metals and some other magnets set the film's thinning and inner displacements and each slab's far face, which DFT holds as they are. r²SCAN+rVV10 in our DFT code (PAW, 480 eV, dipole correction) relaxed up to 6 Å on each side of the interface, and the same atoms of each slab alone, for up to three pairs of endings. The values are those of the pair with the highest work of separation less the cost of its two cuts, which is the potential's less what the bare slabs gain in DFT. Band edges are those of the unstrained bulk crystals in HSE06, plus any spin–orbit shift, lined up by the atoms' potentials in each slab's middle, and followed to the interface along any field there. The spin–orbit shifts of CsPbCl₃ are HSE06's own, on that build. They're how far the whole zone's edges move, against the mean potential, when the coupling is turned on. The spin–orbit shifts of La₂Hf₂O₇ are from r²SCAN in VASP.", "check_against_measurements": {"summary": "The valence offsets were compared with published measurements on 103 pairs, whatever face was measured, and the conduction offsets on 40, many of them derived from measured gaps. They were 0.91 and 0.93 eV off (root mean square). Half of the valence offsets were within 0.38 eV, but 19 missed by over 1 eV, and the worst by 3.9 eV. Sorted afterwards, those with a face that is said to be made neutral by a partly filled plane, or with a warning of a field, did no better than predicting no change, and those with a gap of over 6 eV were about 1.2 eV off. The work and the dipole are unchecked. About a fifth of the library was added after this comparison: most of its magnets, ordered alloys and semimetals, every crystal of over 24 atoms, and those with Pr, Nd or a noble gas.", "properties": {"valence offset": {"bar": "missed, with a mean error in a change of 0.92 eV, against a bar of 0.35 and 1.76 for predicting no change", "least_change_taken_as_resolved": "0.95 eV"}, "conduction offset": {"bar": "missed, with a mean error in a change of 0.70 eV, against a bar of 0.35 and 1.42 for predicting no change", "least_change_taken_as_resolved": "0.95 eV"}}}, "known_limit": "Our DFT code often warns that a k-mesh, which is shifted off Γ, lacks the crystal's symmetry. For 107 bulk crystals with that warning, the HSE06 gaps were within 0.1 eV of VASP's. Its effect on the slabs is untested.", "warnings": ["Nothing tests how far the two crystals would react in time, or whether this interface could be grown. Other faces, endings or oxygen contents can give very different values."], "caution": "Some of these results are doubtful; see the notes after them.", "substrate": {"formula": "La2Hf2O7", "space_group": "Fd-3m", "lattice_lengths_A": [10.736, 10.736, 10.736], "face": "(110)", "cells_in_the_ending": 1, "outer_planes_before_relaxing": "O₂, LaHf at 0.3 Å, O₂ at 0.7 Å, La₂Hf₂O₆ at 2.2 Å (the cut goes through a plane of O₄, and leaves it partly filled, with O₂)", "on_the_relaxed_bare_face": "each element's outermost atom lies at a depth of 0.0 Å for O, 0.2 Å for La and 0.3 Å for Hf", "hse06_gap_eV": 5.9, "r2scan_rvv10_gap_without_spin_orbit_coupling_eV": 4.76, "spin_orbit_coupling_included": true, "bare_ionisation_energy_eV": 6.66, "bare_electron_affinity_eV": 0.76}, "film": {"formula": "CsPbCl3", "space_group": "Pm-3m", "lattice_lengths_A": [5.625, 5.625, 5.625], "face": "(110)", "cells_in_the_ending": 1, "outer_planes_before_relaxing": "Cl, CsPbCl at 2.0 Å (the cut goes through a plane of Cl₂, and leaves it partly filled, with Cl)", "on_the_relaxed_bare_face": "each element's outermost atom lies at a depth of 0.0 Å for Cl, 1.1 Å for Pb and 1.8 Å for Cs", "note": "The lattice lengths are the unstrained crystal's, and the bare levels the strained film's.", "hse06_gap_eV": 1.34, "r2scan_rvv10_gap_without_spin_orbit_coupling_eV": 2.31, "spin_orbit_coupling_included": true, "bare_ionisation_energy_eV": 5.43, "bare_electron_affinity_eV": 4.09}, "fit": "2 cells of CsPbCl₃(110) on 1 of La₂Hf₂O₇(110), with [1-10] along [1-10], in 81.5 Å² and 160 atoms; the film is strained by −4.6% and −4.6% in the plane and +4.8% along its normal", "values": {"valence_offset_eV": 2.2, "conduction_offset_eV": -2.37, "work_of_separation_J_per_m2": 0.52, "shortest_distance_across_A": 2.28, "interface_dipole_eV": 0.96, "alignment": "straddling (type I), with the lower conduction edge in CsPbCl₃ and the higher valence edge in CsPbCl₃"}, "standard_errors": {}, "definitions": {"valence_offset_eV": "The film's valence edge less the substrate's.", "conduction_offset_eV": "The film's conduction edge less the substrate's.", "work_of_separation_J_per_m2": "The energy to part the interface into two relaxed slabs, with the film still strained.", "shortest_distance_across_A": "The shortest distance between an atom of the substrate and one of the film.", "interface_dipole_eV": "How far joining raises the film's levels against the substrate's, from where a common vacuum level puts them."}, "search": ["the learned potential PET-MAD, with D3's dispersion, relaxed 32 placings, and has a work of separation of 0.53 J/m² for this one", "La₂Hf₂O₇ ends, before relaxing and in one cell of its face, in O₂, LaHf at 0.3 Å, O₂ at 0.7 Å, La₂Hf₂O₆ at 2.2 Å (the cut goes through a plane of O₄, and leaves it partly filled, with O₂)", "CsPbCl₃ ends, before relaxing and in one cell of its face, in Cl, CsPbCl at 2.0 Å (the cut goes through a plane of Cl₂, and leaves it partly filled, with Cl)"], "other_endings": [], "bonding": "shortest distance across 2.28 Å (Pb–O, the film's atom first); contacts within 1.17 times their covalent radii and 0.7 Å of both atoms' shortest: Pb–O 2.5 per nm² at 2.28–2.41 Å, Cl–Hf 1.2 per nm² at 2.81 Å, Cl–La 4.9 per nm² at 3.07–3.60 Å, Cs–O 1.2 per nm² at 3.59 Å, Cs–La 1.2 per nm² at 3.68 Å", "structure": {"cell_A": [[7.592, 0.0, 0.0], [0.0, 10.736, 0.0], [0.0, 0.0, 53.76]], "symbols": "O O La Hf O O La La Hf Hf O O O O O O O O O O La La Hf Hf O O O O La La Hf Hf O O O O O O O O O O La La Hf Hf O O O O La La Hf Hf O O O O O O O O O O La La Hf Hf O O O O La La Hf Hf O O O O O O O O O O La La Hf Hf O O O O La La Hf Hf O O O O O O O O La Hf O O Cl Cs Pb Cl Cl Cl Cs Pb Cl Cl Cl Cs Pb Cl Cl Cl Cs Pb Cl Cl Cl Cs Pb Cl Cl Cl Cs Pb Cl Cl Cl Cs Pb Cl Cl Cl Cs Pb Cl Cl Cl Cs Pb Cl Cl Cl Cs Pb Cl Cl", "substrate_atoms": 110, "positions_from_the_learned_potential_A": [[5.9, 8.11, 7.02], [1.69, 8.11, 7.02], [3.79, 9.57, 7.23], [7.59, 9.23, 7.36], [1.48, 0.01, 7.58], [6.12, 0.01, 7.57], [1.92, 6.7, 8.99], [5.67, 6.7, 8.99], [1.8, 1.2, 9.18], [5.79, 1.2, 9.18], [3.79, 8.3, 9.04], [0.0, 5.51, 9.12], [0.0, 2.12, 9.11], [3.8, 0.72, 8.85], [0.0, 8.55, 9.17], [3.8, 5.18, 9.1], [1.58, 10.7, 10.68], [2.26, 2.7, 10.54], [5.34, 2.7, 10.54], [6.01, 10.7, 10.68], [7.59, 4.04, 10.84], [3.8, 9.26, 11.08], [7.59, 9.32, 11.07], [3.79, 4.1, 10.87], [6.01, 8.07, 11.35], [5.35, 5.36, 11.37], [2.24, 5.36, 11.36], [1.58, 8.07, 11.36], [5.69, 1.34, 12.89], [1.9, 1.34, 12.89], [5.69, 6.71, 12.89], [1.9, 6.71, 12.89], [7.59, 2.68, 12.89], [3.8, 10.74, 12.89], [3.8, 7.57, 12.89], [0.0, 5.85, 12.89], [3.8, 3.16, 12.89], [0.0, 10.26, 12.89], [5.35, 5.37, 14.45], [6.03, 8.05, 14.45], [1.56, 8.05, 14.45], [2.24, 5.37, 14.45], [3.8, 9.39, 14.79], [0.0, 4.03, 14.79], [3.8, 4.03, 14.79], [0.0, 9.39, 14.79], [2.24, 2.68, 15.13], [1.56, 10.74, 15.13], [6.03, 10.74, 15.13], [5.35, 2.68, 15.13], [1.9, 6.71, 16.68], [5.69, 6.71, 16.68], [1.9, 1.34, 16.68], [5.69, 1.34, 16.68], [3.8, 8.05, 16.68], [0.0, 5.37, 16.68], [0.0, 2.2, 16.68], [3.8, 0.48, 16.68], [0.0, 8.53, 16.68], [3.8, 4.89, 16.68], [1.56, 0.0, 18.24], [2.24, 2.68, 18.24], [5.35, 2.68, 18.24], [6.03, 0.0, 18.24], [0.0, 4.03, 18.58], [3.8, 9.39, 18.58], [0.0, 9.39, 18.58], [3.8, 4.03, 18.58], [6.03, 8.05, 18.92], [5.35, 5.37, 18.92], [2.24, 5.37, 18.92], [1.56, 8.05, 18.92], [5.67, 1.4, 20.43], [1.92, 1.4, 20.44], [5.71, 6.67, 20.48], [1.89, 6.67, 20.47], [7.59, 2.71, 20.52], [3.8, 0.0, 20.48], [3.8, 7.57, 20.48], [0.0, 5.87, 20.43], [3.79, 3.16, 20.5], [0.01, 10.27, 20.47], [5.37, 5.3, 21.94], [6.04, 8.05, 22.01], [1.58, 8.03, 22.06], [2.2, 5.33, 22.0], [3.84, 9.25, 22.3], [7.55, 4.08, 22.53], [3.8, 4.13, 22.49], [0.0, 9.3, 22.28], [2.28, 2.71, 22.86], [1.59, 10.71, 22.64], [6.01, 10.72, 22.63], [5.3, 2.73, 22.87], [1.93, 6.7, 24.36], [5.6, 6.63, 24.7], [1.83, 1.21, 24.1], [5.76, 1.21, 24.12], [3.84, 8.24, 24.37], [7.55, 5.64, 24.14], [0.0, 2.08, 24.2], [3.79, 0.51, 24.34], [0.03, 8.77, 24.26], [3.79, 5.19, 24.22], [1.46, 0.3, 25.97], [6.09, 0.14, 25.83], [3.92, 9.66, 26.15], [7.55, 9.42, 26.09], [5.95, 8.29, 26.49], [1.57, 8.13, 26.4], [3.74, 7.05, 46.74], [4.91, 4.37, 44.87], [1.33, 7.06, 45.6], [1.13, 4.37, 44.93], [6.75, 7.05, 43.37], [2.72, 7.06, 43.26], [1.03, 4.37, 41.29], [4.83, 7.06, 41.29], [4.83, 4.37, 41.29], [2.93, 7.06, 39.21], [6.73, 7.06, 39.21], [4.83, 4.37, 37.12], [1.03, 7.06, 37.12], [1.03, 4.37, 37.12], [6.73, 7.06, 35.04], [2.93, 7.06, 35.04], [1.03, 4.37, 32.96], [4.83, 7.06, 32.96], [4.83, 4.37, 32.96], [2.92, 7.11, 30.82], [6.86, 6.98, 30.93], [5.13, 4.26, 29.5], [1.32, 6.89, 28.3], [0.35, 4.48, 27.13], [3.78, 6.23, 27.21], [3.74, 1.69, 46.74], [4.91, 9.74, 44.87], [1.33, 1.69, 45.6], [1.13, 9.74, 44.93], [6.75, 1.69, 43.37], [2.72, 1.69, 43.26], [1.03, 9.74, 41.29], [4.83, 1.69, 41.29], [4.83, 9.74, 41.29], [2.93, 1.69, 39.21], [6.73, 1.69, 39.21], [4.83, 9.74, 37.12], [1.03, 1.69, 37.12], [1.03, 9.74, 37.12], [6.73, 1.69, 35.04], [2.93, 1.69, 35.04], [1.03, 9.74, 32.96], [4.83, 1.69, 32.96], [4.83, 9.74, 32.96], [2.82, 1.7, 30.85], [6.86, 1.7, 30.95], [4.99, 9.76, 29.73], [1.25, 1.67, 27.89], [0.6, 9.82, 28.79], [3.91, 1.7, 27.48]], "relaxed_positions_A": [[5.9, 8.11, 7.02], [1.69, 8.11, 7.02], [3.79, 9.57, 7.23], [7.59, 9.23, 7.36], [1.48, 0.01, 7.58], [6.12, 0.01, 7.57], [1.92, 6.7, 8.99], [5.67, 6.7, 8.99], [1.8, 1.2, 9.18], [5.79, 1.2, 9.18], [3.79, 8.3, 9.04], [0.0, 5.51, 9.12], [0.0, 2.12, 9.11], [3.8, 0.72, 8.85], [0.0, 8.55, 9.17], [3.8, 5.18, 9.1], [1.58, 10.7, 10.68], [2.26, 2.7, 10.54], [5.34, 2.7, 10.54], [6.01, 10.7, 10.68], [7.59, 4.04, 10.84], [3.8, 9.26, 11.08], [7.59, 9.32, 11.07], [3.79, 4.1, 10.87], [6.01, 8.07, 11.35], [5.35, 5.36, 11.37], [2.24, 5.36, 11.36], [1.58, 8.07, 11.36], [5.69, 1.34, 12.89], [1.9, 1.34, 12.89], [5.69, 6.71, 12.89], [1.9, 6.71, 12.89], [7.59, 2.68, 12.89], [3.8, 10.74, 12.89], [3.8, 7.57, 12.89], [0.0, 5.85, 12.89], [3.8, 3.16, 12.89], [0.0, 10.26, 12.89], [5.35, 5.37, 14.45], [6.03, 8.05, 14.45], [1.56, 8.05, 14.45], [2.24, 5.37, 14.45], [3.8, 9.39, 14.79], [0.0, 4.03, 14.79], [3.8, 4.03, 14.79], [0.0, 9.39, 14.79], [2.24, 2.68, 15.13], [1.56, 10.74, 15.13], [6.03, 10.74, 15.13], [5.35, 2.68, 15.13], [1.9, 6.71, 16.68], [5.69, 6.71, 16.68], [1.9, 1.34, 16.68], [5.69, 1.34, 16.68], [3.8, 8.05, 16.68], [0.0, 5.37, 16.68], [0.0, 2.2, 16.68], [3.8, 0.48, 16.68], [0.0, 8.53, 16.68], [3.8, 4.89, 16.68], [1.56, 0.0, 18.24], [2.24, 2.68, 18.24], [5.35, 2.68, 18.24], [6.03, 0.0, 18.24], [0.0, 4.03, 18.58], [3.8, 9.39, 18.58], [0.0, 9.39, 18.58], [3.8, 4.03, 18.58], [6.03, 8.05, 18.92], [5.35, 5.37, 18.92], [2.24, 5.37, 18.92], [1.56, 8.05, 18.92], [5.67, 1.4, 20.44], [1.92, 1.4, 20.45], [5.7, 6.67, 20.48], [1.89, 6.67, 20.47], [7.59, 2.72, 20.53], [3.8, 0.01, 20.49], [3.79, 7.57, 20.48], [0.0, 5.88, 20.43], [3.79, 3.16, 20.5], [0.01, 10.27, 20.47], [5.38, 5.29, 21.94], [6.03, 8.05, 22.01], [1.58, 8.03, 22.07], [2.19, 5.33, 22.0], [3.84, 9.26, 22.32], [7.55, 4.08, 22.53], [3.8, 4.13, 22.49], [-0.0, 9.3, 22.29], [2.29, 2.71, 22.87], [1.58, 10.71, 22.66], [6.02, 10.72, 22.65], [5.3, 2.72, 22.87], [1.94, 6.71, 24.36], [5.62, 6.64, 24.71], [1.84, 1.22, 24.11], [5.76, 1.22, 24.13], [3.85, 8.25, 24.39], [7.56, 5.63, 24.16], [0.0, 2.08, 24.19], [3.79, 0.5, 24.33], [0.01, 8.75, 24.27], [3.81, 5.2, 24.22], [1.47, 0.29, 25.97], [6.1, 0.14, 25.83], [3.91, 9.67, 26.16], [7.55, 9.42, 26.1], [5.96, 8.3, 26.53], [1.57, 8.13, 26.41], [3.72, 7.04, 46.71], [4.9, 4.35, 44.84], [1.32, 7.04, 45.57], [1.12, 4.35, 44.9], [6.73, 7.04, 43.33], [2.7, 7.04, 43.23], [1.02, 4.36, 41.26], [4.81, 7.04, 41.26], [4.81, 4.36, 41.26], [2.92, 7.04, 39.18], [6.71, 7.04, 39.18], [4.81, 4.36, 37.09], [1.02, 7.04, 37.09], [1.02, 4.36, 37.09], [6.71, 7.04, 35.01], [2.92, 7.04, 35.01], [1.02, 4.36, 32.93], [4.81, 7.04, 32.93], [4.81, 4.36, 32.93], [2.91, 7.11, 30.79], [6.87, 6.99, 30.94], [5.13, 4.25, 29.49], [1.31, 6.87, 28.3], [0.32, 4.44, 27.16], [3.77, 6.23, 27.22], [3.72, 1.67, 46.71], [4.9, 9.72, 44.84], [1.32, 1.67, 45.57], [1.12, 9.72, 44.9], [6.73, 1.67, 43.33], [2.7, 1.67, 43.23], [1.02, 9.72, 41.26], [4.81, 1.67, 41.26], [4.81, 9.72, 41.26], [2.92, 1.67, 39.18], [6.71, 1.67, 39.18], [4.81, 9.72, 37.09], [1.02, 1.67, 37.09], [1.02, 9.72, 37.09], [6.71, 1.67, 35.01], [2.92, 1.67, 35.01], [1.02, 9.72, 32.93], [4.81, 1.67, 32.93], [4.81, 9.72, 32.93], [2.8, 1.7, 30.82], [6.85, 1.68, 30.93], [4.98, 9.73, 29.68], [1.24, 1.68, 27.92], [0.62, 9.81, 28.8], [3.91, 1.71, 27.46]], "largest_force_eV_per_A": 0.041}, "notes_on_the_results": {"warnings": ["La₂Hf₂O₇'s bare levels, and so the dipole, are those of its partly filled plane, and may be far from a real surface's. So may the line-up, where the crystals hardly bond.", "In the slab of CsPbCl₃, the elements' potentials have shifted from the bulk's by amounts that differ by 0.30 eV, and their mean places its edges.", "CsPbCl₃'s bare levels, and so the dipole, are those of its partly filled plane, and may be far from a real surface's. So may the line-up, where the crystals hardly bond.", "The joined cell has rearranged, moving an atom of Cl in CsPbCl₃ by 1.7 Å, and another search could end elsewhere.", "The comparison with measurements had no search of the whole zone, and took every spin–orbit shift from r²SCAN, so it doesn't test how the edges of CsPbCl₃ are found here."]}, "run_times": ["structure search with the learned potential PET-MAD and D3 (160 atoms): 664 s on 16 vCPUs (AMD EPYC).", "r²SCAN+rVV10 potentials and edges of a bulk crystal in our DFT code, 2 runs (5 to 22 atoms): 5 to 9 s each on 16 vCPUs (AMD EPYC).", "HSE06 band edges of a bulk crystal in our DFT code (22 atoms): 20 s on 60 vCPUs (AMD EPYC).", "HSE06 band edges of a bulk crystal in our DFT code (5 atoms): 9 s on 16 vCPUs (AMD EPYC).", "r²SCAN+rVV10 relaxation of a slab in our DFT code, 3 runs (50 to 160 atoms): 42 to 379 s each on 16 vCPUs (Intel Xeon).", "r²SCAN+rVV10 single point of a slab in our DFT code, 3 runs (50 to 160 atoms): 39 to 205 s each on 16 vCPUs (Intel Xeon).", "HSE06 band edges of La₂Hf₂O₇, at listed points and over the zone, in our DFT code (22 atoms): 41 s on 16 vCPUs (AMD EPYC).", "HSE06 band edges of CsPbCl₃, at listed points and over the zone, in our DFT code (5 atoms): 10 s on 16 vCPUs (AMD EPYC).", "HSE06 band edges of CsPbCl₃ over the zone, without and with spin–orbit coupling, each started from r²SCAN, in our DFT code (5 atoms): 109 s on 16 vCPUs (Intel Xeon)."]}